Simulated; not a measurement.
{"formula": "Y2MgIr4Sn3", "space_group": "P-4m2", "property": "plasma frequency and Fermi velocity", "method": {"name": "r²SCAN", "program": "The DFT code and BoltzTraP2 26.3.1", "known_error": "In our tests on 28 metals, its plasma frequencies missed the measured ones by 13% in the median and were mostly too high, most of all in the magnets Fe and FeSn, at 1.7 and 2.6 times the measured."}, "notes": ["BoltzTraP2 interpolated the bands from 654 irreducible k-points. The sums over the Fermi surface are at 300 K, without spin–orbit coupling. The plasma frequency is Drude's, unscreened. All electrons are taken to have one mean free path λ, which isn't calculated. Correlations that make electrons heavier are left out."], "structure": {"cell": {"a": 4.234, "c": 11.443}, "sites": [["Y", "2g", 0, 0.5, 0.2524], ["Mg", "1a", 0, 0, 0], ["Ir", "1c", 0.5, 0.5, 0.5], ["Ir", "1d", 0, 0, 0.5], ["Ir", "2g", 0, 0.5, 0.8562], ["Sn", "1b", 0.5, 0.5, 0], ["Sn", "2g", 0, 0.5, 0.6313]], "relaxed_in": "r²SCAN", "starting_structure": "a guess, made by putting other elements into a known structure and scaling its cell"}, "values": {"plasma_frequency_eV": 3.79, "rms_fermi_velocity_1e5_m_per_s": 4.76, "resistivity_times_mean_free_path_1e-16_ohm_m2": 17.2, "lowest_plasma_frequency_eV": 3.29, "highest_plasma_frequency_eV": 4.02, "resistivity_times_mean_free_path_along_best_axis_1e-16_ohm_m2": 15.2, "resistivity_times_mean_free_path_along_worst_axis_1e-16_ohm_m2": 23.1}, "ground_state": {"method": "r²SCAN", "program": "dft", "energy_above_hull_meV_per_atom": 120, "magnetic_order": "none"}, "notes_on_the_results": {"notes": ["The plasma frequency is 4.02 eV in the ab plane and 3.29 along c, with a root mean square of 3.79. On their own k-mesh, these sums have 0.50 states per eV and atom at the Fermi level.", "The resistivity times λ is 15.2 × 10⁻¹⁶ Ω m² in the ab plane and 23.1 along c, with a harmonic mean of 17.2."]}, "run_times": {"this_property": ["r²SCAN single point with band energies (10 atoms, 256 k-points, bands at 50 k-points): 26 s on 4 vCPUs (AMD EPYC).", "r²SCAN single point with band energies, 6 runs (10 atoms, 256 k-points): from 15 s (bands at 105 k-points) to 33 s (bands at 654 k-points) on 16 vCPUs (AMD EPYC), summing to 2.5 min.", "BoltzTraP2, band interpolation and Boltzmann transport, 4 runs (10 atoms, 9 bands): from 4 s (50 irreducible k-points) to 6 s (654 irreducible k-points) on 4 vCPUs (AMD EPYC), summing to 19 s.", "Together these used 42 vCPU-minutes."]}}